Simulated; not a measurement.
{"reaction": "MoHCp(CO)3 + H → MoCp(CO)3 + H2", "what": "Abstraction in the gas: H takes H from Mo.", "abbreviations": {"Cp": "cyclopentadienyl, C5H5"}, "about": "One reaction of two uncharged molecules in the gas. The first is a precursor for atomic layer or chemical vapour deposition, a fragment of one or the product of its earlier exchanges, and the other a co-reactant, etchant, by-product or radical that it may meet. Such reactions run where doses overlap, and are only analogues of those on a surface. The reaction was listed by rule, so the same pair may react faster in another way, and its molecules may never have been made. Each is taken as a monomer, though some, such as BH3 and many of Al's, dimerise. Formulas show which atoms are joined, and no multiple bonds.", "method": {"program": "PySCF 2.15.1, in Gaussian basis sets with density fitting. Elements beyond Kr have scalar-relativistic core potentials, and lighter ones no relativity.", "search": "The learned potential OrbMol-v2 searched each molecule's shapes, conformers and spins. It sought the path from random guesses with the bonds half made, and by drawing the free molecules together, and followed each saddle down on both sides. Isomers of one complex are taken to interconvert freely.", "structures": "The lowest few forms of each molecule and the lowest path's saddles were relaxed in ωB97X-D3(BJ), in def2-TZVP with def2-SVP on C and H. So were that path's intermediates, and the reactants' complex and the deepest one where the potential binds them by over 34 kJ/mol, in one whole spin. That functional also gave the harmonic vibrations (by finite differences), the dipoles, the Mayer bond orders and the Hirshfeld charges, whose free atoms are spherical, spin-restricted Hartree–Fock ones.", "energies": "Single points on those structures in def2-TZVPD, with no counterpoise correction. ωB97M-V is the main method, and each molecule has the spin that is lowest in it. Open shells are unrestricted, and so is a singlet saddle, pair's complex or molecule with a partly filled d shell, where ωB97X-D3(BJ) finds that lower. Those states were tested for stability only in that functional, from which the others start. The d⁰ molecules of Cr, Ru and Os were tested too, unless a doubt says otherwise, but are taken as open shells only where all four functionals prefer that by 8 kJ/mol or more, since exact exchange favours it. Other singlet molecules are restricted and untested. r²SCAN has no exact exchange, and usually puts barriers too low. Spin–orbit coupling is left out, but for the levels of free O, OH and halogen atoms, which are from separate first-order PBE0 runs in our DFT code.", "thermal_terms": "Ideal gases at 1 bar, of rigid rotors with unscaled harmonic vibrations, each in one conformer. The entropy of modes under about 100 cm⁻¹ is damped by Grimme's formula. All the methods share these terms.", "rates": "Transition-state theory from the free reactants over each saddle, with Eckart's tunnelling. That is in series with their meeting, as hard spheres 5 Å across, and with the products' parting, by detailed balance with such a meeting (or for a single product, with its falling apart at kT/h). They're forward rates, in the limit of high pressure, with any complex in a steady state. An error of 10 kJ/mol changes one eightfold at 300 °C. The shared entropies' error can be tenfold too, and isn't in the spread."}, "known_errors": ["Against measurements on small molecules, ωB97M-V missed three of our five marks. Its reaction enthalpies are off by 7 kJ/mol on average (8%) in 27 cases with no transition metal, which passed, and by 20 (24%) in 14 with one, which missed. Its 16 rates of abstraction are off threefold on average, which passed. Its 12 other rates are off twentyfold, and their changes between like cases by 106%, which missed. The worst are its only two of transition metals: Ti(NMe2)4 with NH3 is ten million times too slow, for no known reason, and Fe(CO)4 with H2, which changes spin, 20,000 times too fast. Its 20 activation energies are off by 7 kJ/mol (42%), which missed. In that order CCSD(T), which lacks that Ti case, is off by 6%, 16%, elevenfold, eightfold and 21%. Four more cases have no calculated rate. Nearly all the rates are of silanes and germanes, and none is of Mo, W, Ru, Rh or Ir, nor of an exchange between centres, a silylation, an addition to an oxo or a transfer of O.", "In 47 random cases with a rate, most of them small, a separate search from other random starts gave one over ten times higher in 1 (2%), by 300,000 times, and over ten times lower in 2.", "DFT refines only the potential's lowest saddle for a stage, unless that fails. "], "molecules": {"MoHCp(CO)3": {"spin": "singlet", "reacting_bonds": ["Mo–H 1.70 Å, order 0.72"], "charges_e": ["Mo +0.30"], "dipole_D": 3.69, "symmetry_number": 1}, "H": {"spin": "doublet", "dipole_D": 0.0, "symmetry_number": 1}, "MoCp(CO)3": {"spin": "doublet", "charges_e": ["Mo +0.32"], "dipole_D": 3.56, "symmetry_number": 1}, "H2": {"spin": "singlet", "reacting_bonds": ["H–H 0.76 Å, order 1.00"], "dipole_D": 0.0, "symmetry_number": 2}}, "reaction_enthalpy_at_298_K_kJ_mol": {"ωB97M-V": -147.1, "PW6B95-D3(BJ)": -149.7, "PBE0-D3(BJ)": -137.1, "r²SCAN-D4": -147.8, "range": "12.6 kJ/mol, 9% of their mean size", "signs": "agree"}, "of_which_zero_point_kJ_mol": 4.6, "ωB97M-V_reaction_free_energy_at_1_bar_kJ_mol": {"100 °C": -158.6, "200 °C": -161.4, "300 °C": -164.1, "400 °C": -166.7}, "paths": [{"whole_spin": "doublet", "tries": 88, "path": "The lowest found. A lower one may exist.", "stages": [{"no_barrier": "On the potential the free reactants can fall together into the products' complex with no barrier. ωB97X-D3(BJ) single points at 19 places on that approach, from +18 to -140 kJ/mol over those molecules in their lowest spins, show none over 4 kJ/mol, though one between two of them wouldn't show, and that functional and basis tend to bind more than ωB97M-V does."}], "lowest_complexes_found": [{"what": "the reactants' complex", "enthalpy_over_the_free_reactants_at_298_K_kJ_mol": {"ωB97M-V": 0.7, "PW6B95-D3(BJ)": -1.1, "PBE0-D3(BJ)": -1.2, "r²SCAN-D4": -1.6, "range": "2.3 kJ/mol, of values near zero", "signs": "too near zero to tell"}, "entropy_at_298_K_J_mol_K": -59.8, "parting": ["Mo–H 1.70 Å, order 0.72"], "forming": ["H–H 3.43 Å, order 0.00"], "charge_on_the_first_reactants_atoms_e": -0.02, "spin_on_them": 0.03}]}], "rates": {"no_saddle": "The methods enter only by the reaction's free energy, so their agreement says nothing of the rate's error.", "°C": [100, 200, 300, 400], "log10_rate_constant_cm3_per_molecule_and_s": {"hard spheres": [-8.7, -8.6, -8.6, -8.5]}, "ωB97M-V_log10_chance_per_collision": [0.0, 0.0, 0.0, 0.0], "ωB97M-V_limited_at_300_°C_by": "the reactants' meeting, so this is only a ceiling, and the need to line up can make the real rate far lower"}, "run_times": ["search over shapes, conformers and spins, with the learned potential OrbMol-v2, 3 runs (2 to 18 atoms): 12 to 160 s each on 4 vCPUs (AMD EPYC, Intel Xeon).", "ωB97X-D3(BJ) relaxations and vibrations, and single points in four functionals, in PySCF, 2 runs (17 to 18 atoms): 2,907 to 3,299 s each on 8 vCPUs (AMD EPYC).", "ωB97X-D3(BJ) relaxations and vibrations, and single points in four functionals, in PySCF, 2 runs (1 to 2 atoms): 3 to 8 s each on 4 vCPUs (AMD EPYC).", "search for a reaction's path, with the learned potential OrbMol-v2 (19 atoms): 356 s on 16 vCPUs (Intel Xeon).", "ωB97X-D3(BJ) single points along a path, in PySCF (19 atoms): 2,021 s on 8 vCPUs (AMD EPYC).", "ωB97X-D3(BJ) relaxation of a complex, its vibrations, and single points in four functionals, in PySCF (19 atoms): 4,408 s on 8 vCPUs (AMD EPYC)."]}